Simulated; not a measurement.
{"property": "segregation of a dopant, solute or vacancy to a planar fault", "host": "AlN", "host_structure": "wurtzite", "fault": "prismatic stacking fault on (1 1 -2 0), with a shift of 1/2[1 -1 0 1]", "guest": "Se on a site of N, at a charge of +1", "series": ["Guests on sites of N at the prismatic stacking fault on (1 1 -2 0), with a shift of 1/2[1 -1 0 1] in wurtzite AlN"], "definition": "A segregation energy is that of the cell with the guest at a site, less that with it at the reference, 11.8 Å from the fault's middle. A negative one means that the fault binds the guest. The cell has a uniform background of opposite charge, and no free carriers. The record is for this charge alone, which needn't be the stable one.", "method": "r²SCAN, with plane waves and PAW, in a fixed periodic cell of 240 sites, in which the faults lie 23 Å apart and the guest 10.0 Å from its images. The learned potential PET-MAD, which knows no charge, relaxed 24 starts, with the guest or its neighbours pushed off each site. r²SCAN relaxed every atom, from each ideal site and from a form off it, shaken and without symmetry. The plane waves faded out smoothly about a cutoff of 510 eV, with Gaussian smearing of 0.01 eV, and energies are taken to zero width. The k-mesh was 2×2×1, shifted off Γ. The DFT code's search for lower electronic states ran on each final structure, and included magnetic ones. HSE06 and PBEsol repeated the main sites as single points on r²SCAN's structures, at 480 and 480 eV. The structures were scaled by 1.002 for PBEsol, which brings the pure host to that functional's own volume. There is no spin–orbit coupling, and no vibration or temperature. Neighbours are listed out to 2.30 Å, or to 1.22 times the nearest one's distance if that is more.", "known_errors": "No segregation energy has been checked against a measurement. Wider or longer cells moved ten guests' energies by 0.003 eV (3%) on average, and at most by 0.019. A search with about three times the starts, and harder shakes, changed one of 32 cases drawn at random by over 0.01 eV: an interstitial H, by 0.08. None of those guests had a lone pair.", "segregation_energy_on_the_site_nearest_the_fault's_middle_eV": {"r2SCAN": -0.627, "HSE06": -0.606, "PBEsol": -0.648}, "agreement": "The methods agree on the sign. They span 0.042, or 7% of their mean size.", "sites": [{"height_ang": -0.9, "segregation_energy_eV": {"r2SCAN": -0.627, "HSE06": -0.606, "PBEsol": -0.648}, "r2SCAN": {"without_the_guest": {"neighbours_ang": "1 Al at 1.845, 2 Al at 1.898, 1 Al at 1.947", "bader_charge_e": -2.49}, "neighbours_ang": "1 Al at 2.259, 1 Al at 2.277, 1 Al at 2.374, 1 Al at 2.512", "move_off_the_site_ang": 0.43, "bader_charge_e": -1.67, "gap_on_a_mesh_that_misses_the_band_edges_eV": 4.91}}, {"height_ang": -2.43, "segregation_energy_eV": {"r2SCAN": 0.318, "HSE06": 0.317, "PBEsol": 0.301}, "r2SCAN": {"without_the_guest": {"neighbours_ang": "1 Al at 1.863, 1 Al at 1.879, 2 Al at 1.892", "bader_charge_e": -2.51}, "neighbours_ang": "1 Al at 2.238, 1 Al at 2.270, 1 Al at 2.290, 1 Al at 2.323", "move_off_the_site_ang": 0.08, "bader_charge_e": -1.69, "gap_on_a_mesh_that_misses_the_band_edges_eV": 5.04}}, {"height_ang": -3.98, "segregation_energy_eV": {"r2SCAN": -0.06}, "r2SCAN": {"without_the_guest": {"neighbours_ang": "2 Al at 1.886, 2 Al at 1.898", "bader_charge_e": -2.5}, "neighbours_ang": "2 Al at 2.276, 1 Al at 2.294, 1 Al at 2.335", "move_off_the_site_ang": 0.06, "bader_charge_e": -1.68, "gap_on_a_mesh_that_misses_the_band_edges_eV": 5.02}}, {"height_ang": -5.53, "segregation_energy_eV": {"r2SCAN": -0.014}, "r2SCAN": {"without_the_guest": {"neighbours_ang": "3 Al at 1.889, 1 Al at 1.900", "bader_charge_e": -2.5}, "neighbours_ang": "3 Al at 2.280, 1 Al at 2.337", "move_off_the_site_ang": 0.06, "bader_charge_e": -1.69, "gap_on_a_mesh_that_misses_the_band_edges_eV": 5.1}}, {"height_ang": -10.19, "segregation_energy_eV": {"r2SCAN": 0.002}, "r2SCAN": {"without_the_guest": {"neighbours_ang": "3 Al at 1.888, 1 Al at 1.900", "bader_charge_e": -2.5}, "neighbours_ang": "3 Al at 2.278, 1 Al at 2.337", "move_off_the_site_ang": 0.07, "bader_charge_e": -1.69, "gap_on_a_mesh_that_misses_the_band_edges_eV": 5.16}}, {"height_ang": 11.75, "role": "the reference", "stands_at_eV": 0.0, "r2SCAN": {"without_the_guest": {"neighbours_ang": "3 Al at 1.888, 1 Al at 1.900", "bader_charge_e": -2.5}, "neighbours_ang": "3 Al at 2.278, 1 Al at 2.337", "move_off_the_site_ang": 0.07, "bader_charge_e": -1.69, "gap_on_a_mesh_that_misses_the_band_edges_eV": 5.17}}], "clean_fault_r2SCAN": {"energy_mJ_per_m2": 1136, "expansion_along_the_normal_ang": 0.19, "volume_for_each_site_ang3": 10.49}, "perfect_crystal_r2SCAN": {"space_group": "P6_3mc (186)", "unstrained_cell_to_which_the_indices_refer": {"a_ang": 3.107, "b_ang": 3.107, "c_ang": 4.979, "alpha": 90.0, "beta": 90.0, "gamma": 120.0}, "bulk_modulus_at_fixed_shape_and_sites_GPa": 211, "unstrained_gap_eV": 4.91}, "structures_r2SCAN": {"about": "The atoms are those nearest the guest, in Å from it, with z along the fault's normal.", "cell_ang": [[9.958, 0.0, 0.0], [0.0, 10.763, 0.0], [-2.489, 0.0, 23.493]], "at_a_height_of_-0.9_ang": ["Se 0.000 0.000 0.000", "Al -0.836 0.655 -1.994", "Al -0.849 -0.625 2.018", "Al 2.329 -0.446 -0.118", "Al -0.744 -2.398 -0.072", "N -0.109 -2.361 1.704", "N -0.097 2.341 -1.775", "N 2.483 0.457 -1.725", "N 2.501 -0.446 1.744", "N -2.663 0.446 -1.704", "Al -0.676 3.125 -0.160", "N -2.678 -0.457 1.734", "Al -3.188 -0.465 -0.127", "N -0.098 -0.425 -3.286", "N -0.089 0.401 3.306", "Al 1.808 2.223 -1.699", "Al 1.815 -2.246 1.678", "N 2.454 -2.340 -0.119", "N -0.097 3.052 1.663"], "at_the_reference": ["Se 0.000 0.000 0.000", "Al -0.791 -2.135 0.000", "Al -0.793 1.057 1.857", "Al -0.793 1.057 -1.857", "Al 2.337 -0.006 0.000", "N 2.507 0.915 1.605", "N 2.507 0.915 -1.604", "N 2.506 -1.857 0.000", "Al -3.152 -0.006 0.000", "N -0.074 2.741 1.606", "N -0.074 2.741 -1.606", "N -0.073 -2.759 -1.584", "N -0.073 -2.759 1.584", "N -0.071 0.005 3.189", "N -0.071 0.005 -3.189", "N -2.634 0.909 1.595", "N -2.634 0.909 -1.595", "N -2.634 -1.845 0.000"]}, "run_times": ["r²SCAN relaxation of the perfect crystal, in the DFT code (4 atoms): 10 s on 8 vCPUs (AMD EPYC).", "a search of a boundary's structures on the learned potential PET-MAD (60 atoms): 63 s on 16 vCPUs (AMD EPYC).", "r²SCAN relaxation of a fault, with single points of it and of the perfect crystal, in the DFT code (60 atoms): 410 s on 16 vCPUs (AMD EPYC).", "a search of a guest's sites and forms on the learned potential PET-MAD (240 atoms): 156 s on 16 vCPUs (Intel Xeon).", "r²SCAN runs of the wide cell without a guest, in the DFT code, 2 runs (240 atoms): 15 to 88 s each on 16 vCPUs (AMD EPYC).", "r²SCAN relaxation and single point of a guest at one site, in the DFT code, 12 runs (240 atoms): 193 to 584 s each on 16 vCPUs (AMD EPYC, Intel Xeon).", "HSE06 single points on r²SCAN's structures, in the DFT code (240 atoms): 46 s on one H100.", "PBEsol search for the perfect crystal's volume, in the DFT code (4 atoms): 4 s on 8 vCPUs (AMD EPYC).", "PBEsol single points on r²SCAN's structures, in the DFT code, 3 runs (240 atoms): 87 to 198 s each on 16 vCPUs (AMD EPYC, Intel Xeon)."]}